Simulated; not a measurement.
{"series": "Crystals of B and Pd", "what_changes": "the composition, and with it the structure", "about": "These values are gathered from the members' own records, and the series may have further members that aren't given here. A pair of members is compared in the methods that have both. The methods disagree on it if two put it in opposite orders, each by more than any stated margin, and it's otherwise too close to tell if one is within that margin. Signs are counted likewise. A percentage is null where the mean size is within the margin. Agreement between methods doesn't show that they're right.", "quantities": [{"quantity": "the static energy of formation from the elements, in eV an atom", "methods_and_checks": ["Plane-wave PAW DFT, with no Hubbard U or spin–orbit coupling. rev-vdW-DF2 made the structures, and the other functionals are single points on those. Each energy had a search for lower electronic states, and is extrapolated to no smearing. optB88-vdW is close kin to rev-vdW-DF2, so their agreement shows little, and RPBE has no dispersion, which leaves layered and molecular crystals strained or unbound. B is counted from α-boron. This sort of solid hasn't been checked against measurements here."], "members": [{"member": "Pd2B in Pnnm (58)", "rev-vdW-DF2": -0.259, "r²SCAN+rVV10": -0.272, "optB88-vdW": -0.24, "RPBE": -0.279}, {"member": "Pd5B2 in C2/c (15)", "rev-vdW-DF2": -0.256, "r²SCAN+rVV10": -0.267, "optB88-vdW": -0.223, "RPBE": -0.257}, {"member": "Pd3B in Pnma (62)", "rev-vdW-DF2": -0.259, "r²SCAN+rVV10": -0.27, "optB88-vdW": -0.229, "RPBE": -0.26}], "agreement": {"margin": 0.01, "all methods": {"on_each_member's_sign": {"agree": 3, "disagree": 0}, "on_each_pair's_order": {"agree": 0, "disagree": 0, "too_close_to_tell": 3}}, "r²SCAN+rVV10 against rev-vdW-DF2": {"on_each_member's_sign": {"agree": 3, "disagree": 0}, "on_each_pair's_order": {"agree": 0, "disagree": 0, "too_close_to_tell": 3}, "mean_difference": -0.0117, "mean_absolute_difference_as_percent_of_the_mean_size": 4.5, "mean_absolute_difference_in_changes_between_members_as_percent_of_their_mean_size": null}, "optB88-vdW against rev-vdW-DF2": {"on_each_member's_sign": {"agree": 3, "disagree": 0}, "on_each_pair's_order": {"agree": 0, "disagree": 0, "too_close_to_tell": 3}, "mean_difference": 0.0273, "mean_absolute_difference_as_percent_of_the_mean_size": 10.6, "mean_absolute_difference_in_changes_between_members_as_percent_of_their_mean_size": null}, "RPBE against rev-vdW-DF2": {"on_each_member's_sign": {"agree": 3, "disagree": 0}, "on_each_pair's_order": {"agree": 0, "disagree": 0, "too_close_to_tell": 3}, "mean_difference": -0.00733, "mean_absolute_difference_as_percent_of_the_mean_size": 2.8, "mean_absolute_difference_in_changes_between_members_as_percent_of_their_mean_size": null}}}]}